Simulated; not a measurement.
{"material": "amorphous Si₅₈Y₂₉Ta₁₃ oxynitride with 12% N", "family": "silicate, aluminate and oxynitride glasses", "design": {"Al": 0, "Mg": 0, "Sr": 0, "La": 0, "Y": 29, "Sc": 0, "Ta": 13, "Ti": 0, "nitrogen": 12}, "nominal_atomic_percent": {"Si": 20.63, "Y": 10.31, "Ta": 4.62, "O": 56.7, "N": 7.73}, "method": "One small cell of this glass, which a learned potential quenched from the melt. r²SCAN in the DFT code relaxed the atoms without spin, in a cell whose volume the potential had set, and HSE06 was run on the result. A gap lies between a cell's highest filled and lowest empty levels at Γ, so tail and defect states count. The formation energy is from the elements' crystals and O₂ and N₂ molecules, with no correction. The quench is many orders of magnitude faster than any real melt's, and the glass has no hydrogen or pores, so a deposited film may be denser or lighter. This composition may crystallise, unmix or lose nitrogen when it is really melted.", "check_against_measurements": "None of these values has been checked against measurements.", "atoms_in_the_cell": {"N": 6, "O": 45, "Si": 16, "Ta": 4, "Y": 8}, "shows_crystalline_order": false, "formation_energy_ev_per_atom": -2.915, "r2scan_gap_ev": 3.787, "hse06_gap_ev": 4.755, "relaxation": {"converged": true, "steps": 11, "energy_change_ev": -0.185, "largest_force_left_ev_per_angstrom": 0.059}, "structure_from_the_learned_potential": {"cubic_cell_side_angstrom": 10.277, "positions_angstrom": {"N": [[0.952, 9.857, 2.005], [3.059, 5.533, 10.052], [0.04, 9.474, 7.525], [10.038, 3.872, 6.403], [9.366, 2.646, 3.763], [7.9, 0.131, 3.168]], "O": [[6.844, 2.462, 2.33], [0.941, 4.98, 8.226], [3.417, 4.641, 2.493], [1.637, 7.467, 8.501], [8.062, 6.597, 0.656], [2.472, 8.12, 3.354], [2.412, 7.918, 0.596], [0.92, 0.497, 4.678], [4.829, 6.564, 4.767], [5.185, 5.959, 8.401], [3.974, 0.329, 6.508], [7.104, 7.721, 4.017], [7.147, 5.151, 5.172], [4.637, 3.25, 5.743], [3.775, 2.128, 1.164], [7.0, 2.086, 4.882], [1.206, 1.802, 7.334], [9.783, 7.264, 2.641], [1.893, 8.393, 5.966], [2.01, 2.87, 4.609], [6.26, 1.953, 7.374], [9.218, 2.227, 1.204], [4.424, 1.267, 3.781], [5.443, 6.889, 0.604], [6.553, 7.306, 6.513], [1.587, 3.194, 9.851], [10.158, 6.815, 6.638], [0.05, 1.062, 9.395], [9.078, 1.413, 6.436], [1.923, 5.536, 5.728], [6.805, 7.878, 8.957], [5.252, 4.24, 0.191], [6.917, 1.522, 10.013], [5.946, 9.783, 5.068], [2.49, 10.137, 8.627], [8.577, 9.245, 5.519], [9.248, 4.68, 1.814], [7.665, 10.147, 7.982], [3.695, 9.83, 1.902], [0.406, 6.242, 0.303], [8.69, 3.547, 8.851], [5.106, 0.169, 8.957], [7.074, 9.139, 0.919], [1.279, 3.2, 2.06], [4.408, 8.351, 7.609]], "Si": [[7.351, 9.318, 4.367], [7.829, 1.82, 3.477], [6.459, 6.581, 5.043], [1.841, 6.725, 9.937], [9.501, 6.288, 1.422], [0.999, 0.42, 8.254], [0.636, 5.326, 6.638], [0.888, 8.013, 7.181], [6.858, 7.679, 0.301], [5.742, 7.379, 7.875], [3.943, 9.901, 7.975], [6.544, 0.909, 8.574], [9.947, 3.229, 2.243], [4.742, 5.699, 9.972], [8.87, 10.134, 6.878], [2.364, 8.885, 1.866]], "Ta": [[2.959, 3.804, 0.9], [0.261, 3.204, 8.523], [5.189, 1.528, 5.458], [0.403, 2.231, 5.297]], "Y": [[2.386, 1.307, 2.87], [7.398, 3.567, 0.468], [9.249, 0.069, 1.014], [3.471, 4.673, 4.612], [7.761, 3.522, 6.454], [5.543, 0.686, 1.551], [3.856, 8.519, 5.044], [0.402, 8.696, 4.051]]}}, "structure_relaxed_by_dft": {"cubic_cell_side_angstrom": 10.277, "positions_angstrom": {"N": [[0.924, 9.861, 1.996], [3.084, 5.531, 10.043], [0.05, 9.469, 7.521], [10.012, 3.872, 6.39], [9.363, 2.599, 3.742], [7.893, 0.109, 3.185]], "O": [[6.831, 2.43, 2.323], [1.029, 4.955, 8.159], [3.294, 4.695, 2.481], [1.633, 7.464, 8.519], [8.098, 6.62, 0.679], [2.5, 8.227, 3.349], [2.419, 7.91, 0.608], [0.943, 0.501, 4.674], [4.834, 6.595, 4.772], [5.233, 5.943, 8.392], [3.971, 0.339, 6.552], [7.127, 7.705, 4.012], [7.112, 5.138, 5.155], [4.596, 3.245, 5.732], [3.768, 2.192, 1.185], [6.953, 2.096, 4.87], [1.219, 1.797, 7.332], [9.83, 7.203, 2.678], [1.906, 8.375, 5.985], [1.939, 2.929, 4.607], [6.255, 1.961, 7.392], [9.213, 2.243, 1.169], [4.333, 1.168, 3.869], [5.467, 6.89, 0.58], [6.589, 7.298, 6.512], [1.456, 3.289, 9.917], [10.154, 6.809, 6.655], [0.077, 1.032, 9.405], [9.06, 1.399, 6.429], [1.878, 5.556, 5.648], [6.877, 7.853, 8.962], [5.287, 4.247, 0.193], [6.943, 1.499, 10.027], [5.95, 9.764, 5.093], [2.495, 10.106, 8.636], [8.574, 9.23, 5.535], [9.248, 4.664, 1.809], [7.671, 10.149, 7.997], [3.671, 9.884, 1.802], [0.434, 6.231, 0.323], [8.691, 3.547, 8.822], [5.119, 0.177, 8.993], [7.075, 9.141, 0.907], [1.271, 3.18, 2.091], [4.462, 8.356, 7.645]], "Si": [[7.345, 9.301, 4.385], [7.809, 1.791, 3.484], [6.464, 6.585, 5.042], [1.859, 6.714, 9.947], [9.526, 6.273, 1.441], [1.012, 0.414, 8.256], [0.63, 5.318, 6.6], [0.891, 7.994, 7.189], [6.881, 7.672, 0.304], [5.797, 7.374, 7.882], [3.963, 9.889, 8.003], [6.554, 0.911, 8.576], [9.943, 3.213, 2.235], [4.76, 5.689, 9.958], [8.867, 10.126, 6.883], [2.355, 8.924, 1.836]], "Ta": [[2.911, 3.829, 0.91], [0.263, 3.22, 8.49], [5.166, 1.541, 5.486], [0.393, 2.222, 5.294]], "Y": [[2.331, 1.307, 2.881], [7.428, 3.545, 0.47], [9.254, 0.091, 0.968], [3.467, 4.725, 4.601], [7.754, 3.523, 6.464], [5.542, 0.665, 1.482], [3.863, 8.575, 5.04], [0.407, 8.69, 4.036]]}}, "run_times": ["a learned potential's quench at 7 K/ps in LAMMPS, 4 melts to a run, 4 runs (399 to 402 atoms): 3,820 to 4,298 s each on 4 vCPUs (AMD EPYC).", "a learned potential's quench of 6 small cells in LAMMPS (79 atoms): 237 s on 4 vCPUs (AMD EPYC).", "r²SCAN relaxation, 6 runs (79 to 81 atoms): 22 to 61 s each on 16 vCPUs (AMD EPYC, Intel Xeon).", "r²SCAN single point, 6 runs (79 to 81 atoms): 6 to 11 s each on 16 vCPUs (AMD EPYC, Intel Xeon).", "HSE06 single point, 6 runs (79 to 81 atoms): 13 to 23 s each on 16 vCPUs (AMD EPYC, Intel Xeon)."]}